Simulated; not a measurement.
{"formula": "Y7Ir3", "space_group": "P6_3mc", "property": "plasma frequency and Fermi velocity", "method": {"name": "r²SCAN", "program": "The DFT code and BoltzTraP2 26.3.1", "known_error": "In our tests on 28 metals, its plasma frequencies missed the measured ones by 13% in the median and were mostly too high, most of all in the magnets Fe and FeSn, at 1.7 and 2.6 times the measured."}, "notes": ["BoltzTraP2 interpolated the bands from 600 irreducible k-points. The sums over the Fermi surface are at 300 K, without spin–orbit coupling. The plasma frequency is Drude's, unscreened. All electrons are taken to have one mean free path λ, which isn't calculated. Correlations that make electrons heavier are left out."], "caution": "The crystal's structure or ground state is in some doubt; see the notes after the results.", "structure": {"cell": {"a": 9.813, "c": 6.258}, "sites": [["Y", "2b", "1/3", "2/3", 0], ["Y", "6c", 0.1246, 0.8754, 0.2059], ["Y", "6c", 0.4587, 0.5413, 0.5247], ["Ir", "6c", 0.1889, 0.8111, 0.7875]], "relaxed_in": "r²SCAN", "starting_structure": "a guess, made by putting other elements into another crystal's structure, and relaxing or resizing it with learned potentials"}, "values": {"plasma_frequency_eV": 0.99, "rms_fermi_velocity_1e5_m_per_s": 1.41, "resistivity_times_mean_free_path_1e-16_ohm_m2": 77.8, "lowest_plasma_frequency_eV": 0.97, "highest_plasma_frequency_eV": 1.02, "resistivity_times_mean_free_path_along_best_axis_1e-16_ohm_m2": 70.6, "resistivity_times_mean_free_path_along_worst_axis_1e-16_ohm_m2": 81.9}, "ground_state": {"method": "r²SCAN", "program": "dft", "energy_above_hull_meV_per_atom": 27, "magnetic_order": "none"}, "notes_on_the_results": {"notes": ["The plasma frequency is 0.97 eV in the ab plane and 1.02 along c, with a root mean square of 0.99. On their own k-mesh, these sums have 0.49 states per eV and atom at the Fermi level.", "The resistivity times λ is 81.9 × 10⁻¹⁶ Ω m² in the ab plane and 70.6 along c, with a harmonic mean of 77.8.", "The remaining notes are on the crystal's structure and ground state.", "The crystal lies 27 meV per atom above another structure of this formula, one built by analogy with a form of Pr₇Ru₃, in space group Pnma."]}, "run_times": {"this_property": ["r²SCAN single point with band energies, 9 runs (20 atoms, 112 k-points): from 22 s (bands at 25 k-points) to 3.8 min (bands at 600 k-points) on 16 vCPUs (Intel Xeon), summing to 16 min.", "BoltzTraP2, band interpolation and Boltzmann transport, 5 runs (20 atoms): from 3 s (13 bands, 25 irreducible k-points) to 8 s (14 bands, 600 irreducible k-points) on 4 vCPUs (AMD EPYC), summing to 24 s.", "Together these used 4.3 vCPU-hours."]}}